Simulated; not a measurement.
{"material": "C2/m Ta₂Te₃(20-1) on F-43m ZnSe(110)", "family": "metals on semiconductors and insulators", "design": {"substrate": "ZnSe", "film": "Ta2Te3", "fit": 1}, "method": "One abrupt interface between two stoichiometric slabs in vacuum, at 0 K, with the film strained to the substrate. Indices are on the axes of each space group's standard setting. Each crystal was relaxed beforehand in r²SCAN+rVV10 in VASP. The learned potential PET-MAD ranked its faces and endings, and with D3 chose the arrangement, and but for magnetic metals and some other magnets set the film's thinning and inner displacements and each slab's far face, which DFT holds as they are. r²SCAN+rVV10 in our DFT code (PAW, 480 eV, dipole correction) relaxed up to 6 Å on each side of the interface, and the same atoms of each slab alone, for up to three pairs of endings. The values are those of the pair with the highest work of separation less the cost of its two cuts, which is the potential's less what the bare slabs gain in DFT. Band edges are those of the unstrained bulk crystals in HSE06, plus any spin–orbit shift from r²SCAN in VASP, lined up by the atoms' potentials in each slab's middle, and followed to the interface along any field there.", "check_against_measurements": {"summary": "The barriers were compared with published measurements on 249 pairs, whatever face was measured and with a pair's two barriers related by its measured gap, and were 0.45 eV off for electrons and 0.53 for holes (root mean square), with the largest misses on wide gaps. Their differences between two substrates under one metal beat predicting none, though for electrons only narrowly without the gaps of over 5 eV, but those between two metals on one substrate didn't: they were 0.44 eV off against 0.38, though 70% of those measured at 0.2 eV or more had the right sign. The works were compared with those of 62 pairs, mostly from liquid drops on ceramics or glass and then raised by 28% (the median by which the solid metals' calculated surface energies exceed their liquids' measured surface tensions), and were 0.76 J/m² too high on average, most of all on nitrides, SiC and diamond, and their differences were worse than predicting none (1.04 against 0.54 J/m²). The dipole is unchecked. Where two metals' barriers were calculated to differ by 0.65 eV or more, the measured difference was typically a third of that, so a ranking of metals is the calculation's, and may not hold in real contacts. The 25 electron barriers that were calculated at 0.6 eV or less, with 1.5 eV or more for holes, were 0.5 eV too low on average. About a fifth of the library was added after this comparison: most of its magnets, ordered alloys and semimetals, every crystal of over 24 atoms, and those with Pr, Nd or a noble gas. Eleven electron barriers with those metals, seven of them Cr's, were then 0.77 eV off, or 0.43 without Cr on BN, which was 2.2 eV too low. Three more were stopped unfinished.", "properties": {"electron barrier": {"bar": "missed, with an error in a change of substrate of 0.63 eV, against a bar of 0.40 and 1.31 for predicting no change", "least_change_taken_as_resolved": "0.65 eV"}, "hole barrier": {"bar": "missed, with an error in a change of substrate of 0.80 eV, against a bar of 0.40 and 1.71 for predicting no change", "least_change_taken_as_resolved": "0.8 eV"}}, "failed": {"a barrier's change between two metals on one substrate": "an error of 0.44 eV, against a bar of 0.40 and 0.38 for predicting no change", "work of separation": "an error in a change of 1.04 J/m², against a bar of 0.45 and 0.54 for predicting no change"}}, "known_limit": "Against measurements of liquid metals on crystals with a gap, this method's works of separation did worse than predicting no change. They are those of ideal, clean faces, and can be many times the measured ones, above all on diamond, SiC and nitrides. Our DFT code often warns that a k-mesh, which is shifted off Γ, lacks the crystal's symmetry. For 107 bulk crystals with that warning, the HSE06 gaps were within 0.1 eV of VASP's. Its effect on the slabs is untested.", "warnings": ["Nothing tests how far the two crystals would react in time, or whether this interface could be grown. Other faces, endings or oxygen contents can give very different values."], "substrate": {"formula": "ZnSe", "space_group": "F-43m", "lattice_lengths_A": [5.645, 5.645, 5.645], "face": "(110)", "cells_in_the_ending": 1, "outer_planes_before_relaxing": "ZnSe, ZnSe at 2.0 Å", "on_the_relaxed_bare_face": "each element's outermost atom lies at a depth of 0.0 Å for Se and 0.6 Å for Zn", "hse06_gap_eV": 2.34, "r2scan_rvv10_gap_without_spin_orbit_coupling_eV": 1.87, "spin_orbit_coupling_included": true, "bare_ionisation_energy_eV": 6.18, "bare_electron_affinity_eV": 3.84}, "film": {"formula": "Ta2Te3", "space_group": "C2/m", "lattice_lengths_A": [14.65, 3.519, 12.299], "face": "(20-1)", "cells_in_the_ending": 1, "outer_planes_before_relaxing": "Te, Te₂ at 0.8 Å, Ta at 1.9 Å, Ta at 2.3 Å", "on_the_relaxed_bare_face": "each element's outermost atom lies at a depth of 0.0 Å for Te and 2.1 Å for Ta", "note": "The lattice lengths are the unstrained crystal's, and the bare levels the strained film's.", "bare_work_function_eV": 4.75}, "fit": "4 cells of Ta₂Te₃(20-1) on 6 of ZnSe(110), with [010] along [1-1-2], in 135.2 Å² and 200 atoms; the film is strained by −1.8% and −4.8% in the plane and +3.3% along its normal", "values": {"electron_barrier_eV": 0.98, "hole_barrier_eV": 1.36, "work_of_separation_J_per_m2": 0.23, "shortest_distance_across_A": 3.51, "interface_dipole_eV": -0.07}, "standard_errors": {}, "definitions": {"electron_barrier_eV": "The substrate's conduction edge less the Fermi level.", "hole_barrier_eV": "The Fermi level less the substrate's valence edge.", "work_of_separation_J_per_m2": "The energy to part the interface into two relaxed slabs, with the film still strained.", "shortest_distance_across_A": "The shortest distance between an atom of the substrate and one of the film.", "interface_dipole_eV": "How far joining raises the film's levels against the substrate's, from where a common vacuum level puts them."}, "search": ["the learned potential PET-MAD, with D3's dispersion, relaxed 32 placings, and has a work of separation of 0.26 J/m² for this one", "ZnSe ends, before relaxing and in one cell of its face, in ZnSe, ZnSe at 2.0 Å", "Ta₂Te₃ ends, before relaxing and in one cell of its face, in Te, Te₂ at 0.8 Å, Ta at 1.9 Å, Ta at 2.3 Å"], "other_endings": [], "bonding": "shortest distance across 3.51 Å (Te–Se, the film's atom first); contacts within 1.17 times their covalent radii and 0.7 Å of both atoms' shortest: none", "structure": {"cell_A": [[3.991, 5.645, 0.0], [-15.966, 11.289, 0.0], [0.0, 0.0, 48.0]], "symbols": "Zn Se Zn Se Zn Se Zn Se Zn Se Zn Se Zn Se Zn Se Zn Se Zn Se Zn Se Zn Se Zn Se Zn Se Zn Se Zn Se Zn Se Zn Se Zn Se Zn Se Zn Se Zn Se Zn Se Zn Se Zn Se Zn Se Zn Se Zn Se Zn Se Zn Se Zn Se Zn Se Zn Se Zn Se Zn Se Zn Se Zn Se Zn Se Zn Se Zn Se Zn Se Zn Se Zn Se Zn Se Zn Se Zn Se Zn Se Zn Se Zn Se Zn Se Zn Se Zn Se Zn Se Zn Se Zn Se Zn Se Zn Se Zn Se Zn Se Zn Se Te Te Te Ta Ta Ta Ta Te Te Te Te Te Te Ta Ta Ta Ta Te Te Te Te Te Te Ta Ta Ta Ta Te Te Te Te Te Te Ta Ta Ta Ta Te Te Te Te Te Te Ta Ta Ta Ta Te Te Te Te Te Te Ta Ta Ta Ta Te Te Te Te Te Te Ta Ta Ta Ta Te Te Te Te Te Te Ta Ta Ta Ta Te Te Te", "substrate_atoms": 120, "positions_from_the_learned_potential_A": [[-9.98, 14.53, 7.81], [-11.98, 10.0, 7.17], [-11.97, 11.28, 9.24], [-9.98, 12.7, 9.34], [-9.98, 14.12, 11.34], [-11.97, 15.54, 11.3], [-11.97, 11.29, 13.31], [-9.98, 12.7, 13.31], [-9.98, 14.11, 15.31], [-11.97, 15.52, 15.31], [-11.97, 11.29, 17.3], [-9.98, 12.7, 17.3], [-9.98, 14.11, 19.3], [-11.97, 15.52, 19.3], [-11.97, 11.3, 21.27], [-9.99, 12.72, 21.33], [-10.0, 14.08, 23.41], [-11.98, 15.53, 23.34], [-11.93, 11.61, 24.83], [-9.96, 12.77, 25.46], [-5.99, 8.88, 7.81], [-3.99, 10.0, 7.17], [-3.99, 11.28, 9.24], [-5.99, 7.05, 9.34], [-5.99, 8.48, 11.34], [-7.98, 9.9, 11.3], [-7.98, 5.64, 13.31], [-5.99, 7.06, 13.31], [-5.99, 8.47, 15.31], [-7.98, 9.88, 15.31], [-7.98, 5.64, 17.3], [-5.99, 7.06, 17.3], [-5.99, 8.47, 19.3], [-7.98, 9.88, 19.3], [-7.98, 5.65, 21.27], [-5.99, 7.07, 21.29], [-5.97, 8.46, 23.32], [-7.97, 9.86, 23.26], [-7.98, 6.03, 24.85], [-5.94, 7.15, 25.35], [-9.98, 8.88, 7.81], [-7.99, 10.0, 7.17], [-7.98, 11.28, 9.24], [-5.99, 12.7, 9.34], [-9.98, 8.48, 11.34], [-11.97, 9.9, 11.3], [-7.98, 11.29, 13.31], [-5.99, 12.7, 13.31], [-9.98, 8.47, 15.31], [-11.97, 9.88, 15.31], [-7.98, 11.29, 17.3], [-5.99, 12.7, 17.3], [-9.98, 8.47, 19.3], [-11.97, 9.88, 19.3], [-7.99, 11.3, 21.27], [-9.98, 7.06, 21.3], [-9.97, 8.45, 23.33], [-11.98, 9.84, 23.25], [-7.96, 11.66, 24.83], [-9.98, 7.18, 25.39], [-2.0, 8.88, 7.81], [-3.99, 4.36, 7.17], [-3.99, 5.63, 9.24], [-2.0, 7.05, 9.34], [-1.99, 8.48, 11.34], [-3.99, 9.9, 11.3], [-3.99, 5.64, 13.31], [-2.0, 7.06, 13.31], [-2.0, 8.47, 15.31], [-3.99, 9.88, 15.31], [-3.99, 5.64, 17.3], [-2.0, 7.06, 17.3], [-2.0, 8.47, 19.3], [-3.99, 9.88, 19.3], [-3.99, 5.66, 21.26], [-1.99, 7.07, 21.32], [-1.99, 8.45, 23.37], [-3.98, 9.88, 23.27], [-3.95, 6.02, 24.8], [-1.99, 7.17, 25.45], [1.99, 3.24, 7.81], [-11.98, 15.65, 7.17], [-11.97, 16.92, 9.24], [-13.97, 12.7, 9.34], [2.0, 2.83, 11.34], [0.0, 4.25, 11.3], [0.0, 0.0, 13.31], [-13.97, 12.7, 13.31], [2.0, 2.82, 15.31], [0.0, 4.23, 15.31], [0.0, 0.0, 17.3], [-13.97, 12.7, 17.3], [2.0, 2.82, 19.3], [0.0, 4.23, 19.3], [-11.96, 16.92, 21.3], [-13.97, 12.71, 21.31], [-13.96, 14.08, 23.35], [0.02, 4.23, 23.28], [-0.05, 0.36, 25.0], [-13.93, 12.75, 25.37], [-2.0, 3.24, 7.81], [-0.0, 4.36, 7.17], [0.0, 5.63, 9.24], [2.0, 7.05, 9.34], [-1.99, 2.83, 11.34], [-3.99, 4.25, 11.3], [0.0, 5.64, 13.31], [-2.0, 1.41, 13.31], [-2.0, 2.82, 15.31], [-3.99, 4.23, 15.31], [0.0, 5.64, 17.3], [2.0, 7.06, 17.3], [-2.0, 2.82, 19.3], [-3.99, 4.23, 19.3], [0.01, 5.65, 21.27], [-1.98, 1.41, 21.29], [-1.99, 2.83, 23.29], [-3.99, 4.23, 23.24], [-0.0, 6.04, 24.83], [-2.04, 1.61, 25.37], [0.43, 8.02, 40.83], [-3.15, 8.44, 40.04], [2.2, 4.66, 40.01], [0.14, 6.11, 38.79], [-0.82, 8.9, 38.48], [-12.11, 14.77, 38.09], [2.9, 6.28, 37.81], [0.85, 7.73, 36.59], [-2.79, 8.18, 36.53], [2.59, 4.38, 35.78], [-0.84, 6.84, 33.25], [-11.42, 14.32, 32.52], [2.91, 6.32, 32.47], [0.85, 7.76, 31.22], [-2.11, 7.72, 30.93], [-11.38, 16.42, 30.59], [1.62, 5.12, 30.28], [-0.43, 6.56, 29.02], [-2.08, 9.83, 28.99], [3.37, 5.97, 28.25], [-10.55, 9.43, 40.83], [-10.14, 15.49, 40.04], [-4.79, 11.72, 40.01], [-6.85, 13.17, 38.79], [-11.8, 10.32, 38.48], [-3.13, 10.54, 38.09], [-8.08, 7.69, 37.81], [-10.13, 9.14, 36.59], [-9.78, 15.24, 36.53], [-4.39, 11.43, 35.78], [-7.83, 13.9, 33.25], [-2.43, 10.08, 32.5], [-8.08, 7.72, 32.46], [-10.13, 9.17, 31.22], [-9.09, 14.77, 30.95], [-6.41, 6.53, 30.57], [-5.39, 12.15, 30.3], [-7.44, 13.61, 29.02], [-13.04, 11.24, 29.0], [-7.7, 7.43, 28.3], [-1.57, 5.2, 40.83], [-5.15, 5.62, 40.04], [0.2, 1.84, 40.01], [-1.86, 3.29, 38.79], [-2.82, 6.08, 38.48], [-14.1, 11.95, 38.09], [0.91, 3.46, 37.81], [-1.15, 4.9, 36.59], [-4.79, 5.36, 36.53], [0.6, 1.56, 35.78], [-2.84, 4.02, 33.25], [-13.4, 11.5, 32.52], [0.9, 3.49, 32.45], [-1.15, 4.94, 31.22], [-4.09, 4.91, 30.94], [-13.4, 13.6, 30.56], [-0.39, 2.28, 30.25], [-2.44, 3.73, 29.01], [-4.09, 7.01, 28.98], [1.29, 3.24, 28.26], [-8.55, 12.25, 40.83], [-12.13, 12.67, 40.04], [-6.78, 8.89, 40.01], [-8.84, 10.35, 38.79], [-9.8, 13.14, 38.48], [-5.12, 7.72, 38.09], [-6.08, 10.51, 37.81], [-8.13, 11.96, 36.59], [-11.77, 12.42, 36.53], [-6.39, 8.61, 35.78], [-9.82, 11.07, 33.25], [-4.44, 7.26, 32.5], [-6.08, 10.52, 32.48], [-8.14, 11.99, 31.23], [-11.07, 11.98, 30.94], [-4.42, 9.37, 30.55], [-7.37, 9.35, 30.27], [-9.43, 10.8, 29.01], [-11.07, 14.08, 29.01], [-5.67, 10.25, 28.22]], "relaxed_positions_A": [[-9.98, 14.53, 7.81], [-11.98, 10.0, 7.17], [-11.97, 11.28, 9.24], [-9.98, 12.7, 9.34], [-9.98, 14.12, 11.34], [-11.97, 15.54, 11.3], [-11.97, 11.29, 13.31], [-9.98, 12.7, 13.31], [-9.98, 14.11, 15.31], [-11.97, 15.52, 15.31], [-11.97, 11.29, 17.3], [-9.98, 12.7, 17.3], [-9.98, 14.11, 19.3], [-11.97, 15.52, 19.3], [-11.98, 11.3, 21.27], [-9.98, 12.72, 21.32], [-9.99, 14.08, 23.4], [-11.99, 15.51, 23.3], [-11.94, 11.63, 24.82], [-9.97, 12.8, 25.46], [-5.99, 8.88, 7.81], [-3.99, 10.0, 7.17], [-3.99, 11.28, 9.24], [-5.99, 7.05, 9.34], [-5.99, 8.48, 11.34], [-7.98, 9.9, 11.3], [-7.98, 5.64, 13.31], [-5.99, 7.06, 13.31], [-5.99, 8.47, 15.31], [-7.98, 9.88, 15.31], [-7.98, 5.64, 17.3], [-5.99, 7.06, 17.3], [-5.99, 8.47, 19.3], [-7.98, 9.88, 19.3], [-7.98, 5.65, 21.27], [-5.99, 7.08, 21.3], [-5.97, 8.46, 23.34], [-7.97, 9.87, 23.26], [-7.98, 6.05, 24.84], [-5.94, 7.16, 25.38], [-9.98, 8.88, 7.81], [-7.99, 10.0, 7.17], [-7.98, 11.28, 9.24], [-5.99, 12.7, 9.34], [-9.98, 8.48, 11.34], [-11.97, 9.9, 11.3], [-7.98, 11.29, 13.31], [-5.99, 12.7, 13.31], [-9.98, 8.47, 15.31], [-11.97, 9.88, 15.31], [-7.98, 11.29, 17.3], [-5.99, 12.7, 17.3], [-9.98, 8.47, 19.3], [-11.97, 9.88, 19.3], [-7.99, 11.31, 21.27], [-9.97, 7.07, 21.3], [-9.97, 8.45, 23.33], [-11.98, 9.85, 23.24], [-7.97, 11.68, 24.81], [-9.98, 7.2, 25.4], [-2.0, 8.88, 7.81], [-3.99, 4.36, 7.17], [-3.99, 5.63, 9.24], [-2.0, 7.05, 9.34], [-1.99, 8.48, 11.34], [-3.99, 9.9, 11.3], [-3.99, 5.64, 13.31], [-2.0, 7.06, 13.31], [-2.0, 8.47, 15.31], [-3.99, 9.88, 15.31], [-3.99, 5.64, 17.3], [-2.0, 7.06, 17.3], [-2.0, 8.47, 19.3], [-3.99, 9.88, 19.3], [-3.99, 5.67, 21.26], [-1.99, 7.08, 21.32], [-2.0, 8.45, 23.39], [-3.98, 9.88, 23.27], [-3.95, 6.03, 24.79], [-2.0, 7.18, 25.46], [1.99, 3.24, 7.81], [-11.98, 15.65, 7.17], [-11.97, 16.92, 9.24], [-13.97, 12.7, 9.34], [2.0, 2.83, 11.34], [0.0, 4.25, 11.3], [0.0, 0.0, 13.31], [-13.97, 12.7, 13.31], [2.0, 2.82, 15.31], [0.0, 4.23, 15.31], [0.0, 0.0, 17.3], [-13.97, 12.7, 17.3], [2.0, 2.82, 19.3], [0.0, 4.23, 19.3], [-11.97, 16.93, 21.29], [-13.97, 12.72, 21.31], [-13.97, 14.07, 23.37], [0.01, 4.22, 23.26], [-0.05, 0.37, 24.9], [-13.95, 12.75, 25.39], [-2.0, 3.24, 7.81], [-0.0, 4.36, 7.17], [0.0, 5.63, 9.24], [2.0, 7.05, 9.34], [-1.99, 2.83, 11.34], [-3.99, 4.25, 11.3], [0.0, 5.64, 13.31], [-2.0, 1.41, 13.31], [-2.0, 2.82, 15.31], [-3.99, 4.23, 15.31], [0.0, 5.64, 17.3], [2.0, 7.06, 17.3], [-2.0, 2.82, 19.3], [-3.99, 4.23, 19.3], [0.0, 5.65, 21.27], [-1.99, 1.42, 21.29], [-2.0, 2.82, 23.3], [-4.0, 4.23, 23.23], [-0.02, 6.05, 24.81], [-2.04, 1.59, 25.37], [0.46, 8.0, 40.87], [-3.12, 8.42, 40.08], [2.23, 4.64, 40.05], [0.17, 6.09, 38.83], [-0.79, 8.89, 38.52], [-12.08, 14.75, 38.13], [2.93, 6.26, 37.86], [0.88, 7.71, 36.63], [-2.76, 8.16, 36.57], [2.63, 4.36, 35.83], [-0.81, 6.82, 33.29], [-11.4, 14.3, 32.58], [2.89, 6.34, 32.59], [0.83, 7.79, 31.2], [-2.07, 7.71, 30.99], [-11.42, 16.44, 30.68], [1.64, 5.11, 30.44], [-0.42, 6.55, 29.03], [-2.09, 9.84, 29.08], [3.33, 6.0, 28.37], [-10.51, 9.41, 40.87], [-10.1, 15.48, 40.08], [-4.75, 11.7, 40.05], [-6.82, 13.15, 38.83], [-11.76, 10.3, 38.52], [-3.1, 10.52, 38.13], [-8.04, 7.67, 37.86], [-10.1, 9.12, 36.63], [-9.74, 15.22, 36.57], [-4.36, 11.41, 35.83], [-7.8, 13.88, 33.29], [-2.42, 10.07, 32.56], [-8.1, 7.73, 32.57], [-10.15, 9.19, 31.2], [-9.06, 14.76, 31.01], [-6.44, 6.55, 30.64], [-5.37, 12.13, 30.43], [-7.42, 13.61, 29.03], [-13.06, 11.25, 29.1], [-7.73, 7.45, 28.39], [-1.53, 5.18, 40.87], [-5.11, 5.6, 40.08], [0.23, 1.82, 40.05], [-1.83, 3.27, 38.83], [-2.78, 6.06, 38.52], [-14.07, 11.93, 38.13], [0.94, 3.44, 37.86], [-1.12, 4.89, 36.63], [-4.75, 5.34, 36.57], [0.63, 1.54, 35.83], [-2.81, 4.0, 33.29], [-13.39, 11.49, 32.57], [0.88, 3.5, 32.57], [-1.18, 4.96, 31.2], [-4.06, 4.88, 31.0], [-13.42, 13.62, 30.64], [-0.37, 2.26, 30.41], [-2.42, 3.73, 29.02], [-4.09, 7.02, 29.08], [1.27, 3.26, 28.37], [-8.52, 12.24, 40.87], [-12.1, 12.65, 40.08], [-6.75, 8.87, 40.05], [-8.81, 10.33, 38.83], [-9.77, 13.12, 38.52], [-5.09, 7.7, 38.13], [-6.05, 10.49, 37.86], [-8.1, 11.94, 36.63], [-11.74, 12.4, 36.57], [-6.35, 8.59, 35.83], [-9.79, 11.05, 33.29], [-4.42, 7.25, 32.56], [-6.1, 10.55, 32.58], [-8.16, 12.01, 31.2], [-11.05, 11.95, 31.01], [-4.44, 9.38, 30.64], [-7.35, 9.33, 30.42], [-9.41, 10.78, 29.03], [-11.08, 14.08, 29.1], [-5.69, 10.27, 28.34]], "largest_force_eV_per_A": 0.027}, "run_times": ["structure search with the learned potential PET-MAD and D3 (200 atoms): 425 s on 16 vCPUs (AMD EPYC).", "r²SCAN+rVV10 potentials and edges of a bulk crystal in our DFT code (2 atoms): 5 s on 16 vCPUs (Intel Xeon).", "HSE06 band edges of a bulk crystal in our DFT code (2 atoms): 6 s on 16 vCPUs (AMD EPYC).", "r²SCAN+rVV10 relaxation of a slab in our DFT code, 3 runs (80 to 200 atoms): 90 to 1,428 s each on 16 vCPUs (AMD EPYC).", "r²SCAN+rVV10 single point of a slab in our DFT code (200 atoms): 428 s on 60 vCPUs (Intel Xeon).", "r²SCAN+rVV10 single point of a slab in our DFT code, 2 runs (80 to 120 atoms): 97 to 631 s each on 16 vCPUs (AMD EPYC)."]}